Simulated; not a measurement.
{"material": "P2₁/m HfTe₃(001) on P2₁/c XeF₄(10-2)", "family": "metals on semiconductors and insulators", "design": {"substrate": "XeF4", "film": "HfTe3", "fit": 1}, "method": "One abrupt interface between two stoichiometric slabs in vacuum, at 0 K, with the film strained to the substrate. Indices are on the axes of each space group's standard setting. Each crystal was relaxed beforehand in r²SCAN+rVV10 in VASP. The learned potential PET-MAD ranked its faces and endings, and with D3 chose the arrangement, and but for magnetic metals and some other magnets set the film's thinning and inner displacements and each slab's far face, which DFT holds as they are. r²SCAN+rVV10 in our DFT code (PAW, 480 eV, dipole correction) relaxed up to 6 Å on each side of the interface, and the same atoms of each slab alone, for up to three pairs of endings. The values are those of the pair with the highest work of separation less the cost of its two cuts, which is the potential's less what the bare slabs gain in DFT. Band edges are those of the unstrained bulk crystals in HSE06, plus any spin–orbit shift from r²SCAN in VASP, lined up by the atoms' potentials in each slab's middle, and followed to the interface along any field there.", "check_against_measurements": {"summary": "The barriers were compared with published measurements on 249 pairs, whatever face was measured and with a pair's two barriers related by its measured gap, and were 0.45 eV off for electrons and 0.53 for holes (root mean square), with the largest misses on wide gaps. Their differences between two substrates under one metal beat predicting none, though for electrons only narrowly without the gaps of over 5 eV, but those between two metals on one substrate didn't: they were 0.44 eV off against 0.38, though 70% of those measured at 0.2 eV or more had the right sign. The works were compared with those of 62 pairs, mostly from liquid drops on ceramics or glass and then raised by 28% (the median by which the solid metals' calculated surface energies exceed their liquids' measured surface tensions), and were 0.76 J/m² too high on average, most of all on nitrides, SiC and diamond, and their differences were worse than predicting none (1.04 against 0.54 J/m²). The dipole is unchecked. Where two metals' barriers were calculated to differ by 0.65 eV or more, the measured difference was typically a third of that, so a ranking of metals is the calculation's, and may not hold in real contacts. The 25 electron barriers that were calculated at 0.6 eV or less, with 1.5 eV or more for holes, were 0.5 eV too low on average. About a fifth of the library was added after this comparison: most of its magnets, ordered alloys and semimetals, every crystal of over 24 atoms, and those with Pr, Nd or a noble gas. Eleven electron barriers with those metals, seven of them Cr's, were then 0.77 eV off, or 0.43 without Cr on BN, which was 2.2 eV too low. Three more were stopped unfinished.", "properties": {"electron barrier": {"bar": "missed, with an error in a change of substrate of 0.63 eV, against a bar of 0.40 and 1.31 for predicting no change", "least_change_taken_as_resolved": "0.65 eV"}, "hole barrier": {"bar": "missed, with an error in a change of substrate of 0.80 eV, against a bar of 0.40 and 1.71 for predicting no change", "least_change_taken_as_resolved": "0.8 eV"}}, "failed": {"a barrier's change between two metals on one substrate": "an error of 0.44 eV, against a bar of 0.40 and 0.38 for predicting no change", "work of separation": "an error in a change of 1.04 J/m², against a bar of 0.45 and 0.54 for predicting no change"}}, "known_limit": "Against measurements of liquid metals on crystals with a gap, this method's works of separation did worse than predicting no change. They are those of ideal, clean faces, and can be many times the measured ones, above all on diamond, SiC and nitrides.", "warnings": ["Nothing tests how far the two crystals would react in time, or whether this interface could be grown. Other faces, endings or oxygen contents can give very different values."], "caution": "Some of these results are doubtful; see the notes after them.", "substrate": {"formula": "XeF4", "space_group": "P2_1/c", "lattice_lengths_A": [4.811, 5.646, 6.76], "face": "(10-2)", "cells_in_the_ending": 1, "outer_planes_before_relaxing": "F₂, F₂ at 1.4 Å, Xe₂ at 1.9 Å, F₂ at 2.3 Å", "on_the_relaxed_bare_face": "each element's outermost atom lies at a depth of 0.0 Å for F and 1.9 Å for Xe", "hse06_gap_eV": 4.65, "r2scan_rvv10_gap_without_spin_orbit_coupling_eV": 3.49, "spin_orbit_coupling_included": true, "bare_ionisation_energy_eV": 9.93, "bare_electron_affinity_eV": 5.28}, "film": {"formula": "HfTe3", "space_group": "P2_1/m", "lattice_lengths_A": [5.902, 3.93, 10.174], "face": "(001)", "cells_in_the_ending": 1, "outer_planes_before_relaxing": "Te₂, Hf at 1.7 Å, Te at 2.8 Å", "on_the_relaxed_bare_face": "each element's outermost atom lies at a depth of 0.0 Å for Te and 1.7 Å for Hf", "note": "The lattice lengths are the unstrained crystal's, and the bare levels the strained film's.", "bare_work_function_eV": 4.91}, "fit": "2 cells of HfTe₃(001) on 1 of XeF₄(10-2), with [100] along [010], in 46.2 Å² and 92 atoms; the film is strained by +4.1% and −4.3% in the plane and −0.5% along its normal", "values": {"electron_barrier_eV": 0.26, "hole_barrier_eV": 4.39, "work_of_separation_J_per_m2": 0.21, "shortest_distance_across_A": 3.33, "interface_dipole_eV": -0.63}, "standard_errors": {"electron_barrier_eV": 0.2, "hole_barrier_eV": 0.2, "interface_dipole_eV": 0.2}, "definitions": {"electron_barrier_eV": "The substrate's conduction edge less the Fermi level.", "hole_barrier_eV": "The Fermi level less the substrate's valence edge.", "work_of_separation_J_per_m2": "The energy to part the interface into two relaxed slabs, with the film still strained.", "shortest_distance_across_A": "The shortest distance between an atom of the substrate and one of the film.", "interface_dipole_eV": "How far joining raises the film's levels against the substrate's, from where a common vacuum level puts them.", "standard_errors": "Rough allowances for tied endings, a field in a slab, charge in r²SCAN's bands or a semimetal's gap on the k-mesh. They aren't statistical, and leave out the method's own error."}, "search": ["the learned potential PET-MAD, with D3's dispersion, relaxed 32 placings, and has a work of separation of 0.41 J/m² for this one", "XeF₄ ends, before relaxing and in one cell of its face, in F₂, F₂ at 1.4 Å, Xe₂ at 1.9 Å, F₂ at 2.3 Å", "HfTe₃ ends, before relaxing and in one cell of its face, in Te₂, Hf at 1.7 Å, Te at 2.8 Å"], "other_endings": [], "bonding": "shortest distance across 3.33 Å (Te–F, the film's atom first); contacts within 1.17 times their covalent radii and 0.7 Å of both atoms' shortest: none", "structure": {"cell_A": [[5.646, 0.0, 0.0], [0.0, 8.183, 0.0], [0.0, 0.0, 53.76]], "symbols": "F F F F Xe Xe F F F F F F F F Xe Xe F F F F F F F F Xe Xe F F F F F F F F Xe Xe F F F F F F F F Xe Xe F F F F F F F F Xe Xe F F F F Te Te Hf Te Te Hf Te Te Te Te Hf Te Te Hf Te Te Te Te Hf Te Te Hf Te Te Te Te Hf Te Te Hf Te Te", "substrate_atoms": 60, "positions_from_the_learned_potential_A": [[2.79, 3.12, 7.2], [5.57, 7.16, 7.18], [4.87, 4.94, 8.71], [3.55, 0.88, 8.67], [2.78, 2.65, 9.1], [5.63, 6.73, 9.09], [0.73, 0.34, 9.46], [2.03, 4.43, 9.51], [2.9, 6.92, 10.61], [5.54, 2.8, 10.6], [2.75, 2.18, 11.03], [0.06, 6.29, 11.02], [4.85, 0.58, 12.14], [3.62, 4.68, 12.12], [2.81, 6.43, 12.54], [5.65, 2.34, 12.54], [0.8, 4.1, 12.93], [2.0, 0.0, 12.94], [2.94, 2.45, 14.03], [5.53, 6.54, 14.03], [2.71, 5.93, 14.46], [0.11, 1.84, 14.46], [4.75, 4.24, 15.43], [3.72, 0.15, 15.43], [2.82, 1.84, 15.9], [0.0, 5.93, 15.9], [0.89, 7.62, 16.37], [1.93, 3.53, 16.37], [2.94, 5.93, 17.35], [5.53, 1.84, 17.35], [2.71, 1.23, 17.78], [0.11, 5.32, 17.78], [4.75, 7.72, 18.76], [3.72, 3.62, 18.76], [2.82, 5.32, 19.23], [0.0, 1.23, 19.23], [0.89, 2.92, 19.7], [1.93, 7.01, 19.7], [2.94, 1.22, 20.68], [5.53, 5.31, 20.68], [2.71, 4.71, 21.1], [0.11, 0.62, 21.1], [4.82, 3.02, 22.16], [3.69, 7.12, 22.12], [2.83, 0.66, 22.57], [5.65, 4.77, 22.57], [0.83, 6.49, 23.09], [1.97, 2.37, 23.11], [2.94, 4.83, 24.06], [5.51, 0.67, 24.1], [2.73, 0.08, 24.49], [0.11, 4.24, 24.51], [4.63, 6.6, 25.73], [3.89, 2.53, 25.53], [2.8, 4.15, 25.9], [0.09, 0.06, 25.95], [1.19, 1.65, 26.39], [1.69, 5.7, 26.48], [2.62, 3.51, 27.82], [0.4, 7.69, 27.9], [3.22, 3.6, 46.58], [0.37, 3.59, 46.57], [4.62, 5.64, 44.95], [1.8, 5.64, 43.74], [4.61, 3.6, 42.8], [1.79, 3.6, 41.59], [0.39, 5.68, 39.99], [3.16, 5.6, 39.92], [4.59, 3.66, 36.6], [1.73, 3.54, 36.55], [0.33, 5.64, 34.94], [3.17, 5.64, 33.73], [0.31, 3.6, 32.77], [3.15, 3.6, 31.56], [1.64, 5.66, 30.15], [4.34, 5.64, 29.7], [3.22, 7.7, 46.58], [0.37, 7.68, 46.57], [4.62, 1.55, 44.95], [1.8, 1.55, 43.74], [4.61, 7.69, 42.8], [1.79, 7.69, 41.59], [0.39, 1.59, 39.99], [3.16, 1.51, 39.92], [4.59, 7.75, 36.6], [1.73, 7.63, 36.55], [0.33, 1.55, 34.94], [3.17, 1.55, 33.73], [0.3, 7.68, 32.78], [3.15, 7.69, 31.57], [1.63, 1.57, 30.16], [4.33, 1.51, 29.7]], "relaxed_positions_A": [[2.79, 3.12, 7.2], [5.57, 7.16, 7.18], [4.87, 4.94, 8.71], [3.55, 0.88, 8.67], [2.78, 2.65, 9.1], [5.63, 6.73, 9.09], [0.73, 0.34, 9.46], [2.03, 4.43, 9.51], [2.9, 6.92, 10.61], [5.54, 2.8, 10.6], [2.75, 2.18, 11.03], [0.06, 6.29, 11.02], [4.85, 0.58, 12.14], [3.62, 4.68, 12.12], [2.81, 6.43, 12.54], [5.65, 2.34, 12.54], [0.8, 4.1, 12.93], [2.0, 0.0, 12.94], [2.94, 2.45, 14.03], [5.53, 6.54, 14.03], [2.71, 5.93, 14.46], [0.11, 1.84, 14.46], [4.75, 4.24, 15.43], [3.72, 0.15, 15.43], [2.82, 1.84, 15.9], [0.0, 5.93, 15.9], [0.89, 7.62, 16.37], [1.93, 3.53, 16.37], [2.94, 5.93, 17.35], [5.53, 1.84, 17.35], [2.71, 1.23, 17.78], [0.11, 5.32, 17.78], [4.75, 7.72, 18.76], [3.72, 3.62, 18.76], [2.82, 5.32, 19.23], [0.0, 1.23, 19.23], [0.89, 2.92, 19.7], [1.93, 7.01, 19.7], [2.94, 1.22, 20.68], [5.53, 5.31, 20.68], [2.71, 4.71, 21.1], [0.11, 0.62, 21.1], [4.78, 3.03, 22.08], [3.71, 7.11, 22.06], [2.83, 0.61, 22.54], [5.66, 4.71, 22.54], [0.9, 6.39, 23.03], [1.94, 2.29, 23.04], [2.98, 4.74, 24.01], [5.51, 0.62, 24.03], [2.71, -0.02, 24.4], [0.15, 4.1, 24.41], [4.77, 6.48, 25.49], [3.75, 2.39, 25.41], [2.85, 4.07, 25.86], [0.04, -0.02, 25.89], [0.93, 1.67, 26.35], [1.95, 5.74, 26.38], [2.68, 3.43, 27.7], [0.27, 7.57, 27.74], [3.13, 3.6, 46.76], [0.28, 3.58, 46.75], [4.53, 5.64, 45.13], [1.71, 5.63, 43.92], [4.52, 3.59, 42.98], [1.7, 3.59, 41.77], [0.3, 5.68, 40.17], [3.07, 5.6, 40.1], [4.5, 3.65, 36.78], [1.64, 3.53, 36.73], [0.24, 5.63, 35.12], [3.07, 5.63, 33.91], [0.23, 3.59, 32.97], [3.06, 3.59, 31.78], [1.61, 5.65, 30.25], [4.37, 5.6, 29.93], [3.13, 7.69, 46.76], [0.28, 7.68, 46.75], [4.53, 1.55, 45.13], [1.71, 1.54, 43.92], [4.52, 7.68, 42.98], [1.7, 7.68, 41.77], [0.3, 1.59, 40.17], [3.07, 1.51, 40.1], [4.5, 7.74, 36.78], [1.64, 7.62, 36.73], [0.24, 1.54, 35.12], [3.07, 1.54, 33.91], [0.23, 7.68, 32.97], [3.06, 7.68, 31.78], [1.61, 1.55, 30.25], [4.38, 1.52, 29.94]], "largest_force_eV_per_A": 0.236}, "notes_on_the_results": {"warnings": ["The Fermi level has reached r²SCAN's own conduction band, whose carriers hold it back, so the barriers are less sure. The edges are read just behind the relaxed atoms."]}, "run_times": ["structure search with the learned potential PET-MAD and D3 (92 atoms): 242 s on 16 vCPUs (AMD EPYC).", "r²SCAN+rVV10 potentials and edges of a bulk crystal in our DFT code (10 atoms): 11 s on 16 vCPUs (AMD EPYC).", "HSE06 band edges of a bulk crystal in our DFT code (10 atoms): 10 s on 16 vCPUs (AMD EPYC).", "r²SCAN+rVV10 relaxation of a slab in our DFT code, 3 runs (32 to 92 atoms): 96 to 1,200 s each on 16 vCPUs (Intel Xeon).", "r²SCAN+rVV10 single point of a slab in our DFT code, 3 runs (32 to 92 atoms): 65 to 888 s each on 16 vCPUs (Intel Xeon)."]}